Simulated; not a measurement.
{"formula": "La3NiAl5", "space_group": "P-62m", "property": "plasma frequency and Fermi velocity", "method": {"name": "r²SCAN", "program": "The DFT code and BoltzTraP2 26.3.1", "known_error": "In our tests on 28 metals, its plasma frequencies missed the measured ones by 13% in the median and were mostly too high, most of all in the magnets Fe and FeSn, at 1.7 and 2.6 times the measured."}, "notes": ["BoltzTraP2 interpolated the bands from 231 irreducible k-points. The sums over the Fermi surface are at 300 K, without spin–orbit coupling. The plasma frequency is Drude's, unscreened. All electrons are taken to have one mean free path λ, which isn't calculated. Correlations that make electrons heavier are left out."], "values": {"plasma_frequency_eV": 2.39, "rms_fermi_velocity_1e5_m_per_s": 3.11, "resistivity_times_mean_free_path_1e-16_ohm_m2": 28.5, "lowest_plasma_frequency_eV": 2.29, "highest_plasma_frequency_eV": 2.44, "resistivity_times_mean_free_path_along_best_axis_1e-16_ohm_m2": 28.5, "resistivity_times_mean_free_path_along_worst_axis_1e-16_ohm_m2": 28.5}, "structure": {"cell": {"a": 7.246, "c": 4.539}, "sites": [["La", "3f", 0.3978, 0, 0], ["Ni", "1a", 0, 0, 0], ["Al", "2d", "1/3", "2/3", 0.5], ["Al", "3g", 0.7759, 0, 0.5]], "relaxed_in": "r²SCAN", "starting_structure": "a guess, made by putting other elements into a known structure and scaling its cell"}, "ground_state": {"method": "r²SCAN", "program": "dft", "energy_above_hull_meV_per_atom": 95, "magnetic_order": "none"}, "notes_on_the_results": {"notes": ["The plasma frequency is 2.44 eV in the ab plane and 2.29 along c, with a root mean square of 2.39. On their own k-mesh, these sums have 0.52 states per eV and atom at the Fermi level."]}, "run_times": {"this_property": ["r²SCAN single point with band energies, 2 runs (9 atoms, 324 k-points): 19 s (bands at 48 k-points) and 22 s (bands at 96 k-points) on 4 vCPUs (AMD EPYC).", "r²SCAN single point with band energies, 3 runs (9 atoms, 324 k-points): from 12 s (bands at 231 k-points) to 22 s (bands at 320 k-points) on 16 vCPUs (AMD EPYC), summing to 50 s.", "BoltzTraP2, band interpolation and Boltzmann transport, 3 runs (9 atoms, 6 bands): from 3 s (48 irreducible k-points) to 4 s (231 irreducible k-points) on 4 vCPUs (AMD EPYC), summing to 10 s.", "Together these used 17 vCPU-minutes."]}}